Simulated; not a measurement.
{"formula": "RbNa3WO5", "space_group": "C2/m", "property": "orbital make-up of the electronic states", "method": {"name": "r²SCAN, with Löwdin's projections of the states", "program": "our DFT code", "known_error": "In our tests on 61 crystals, our DFT code and VASP agreed within 0.05 eV on a centre and 1 point on a share nine times in ten, but another choice of orbitals often changes a share by 10 to 60% of itself, and typically moves a centre by 0.1 eV, or by 0.3 for an early metal's d and 0.7 for a metal's p."}, "notes": ["Our DFT code projects the states on free atoms' orbitals, made orthogonal by Löwdin's method, and our own script averages over energy, so counts and shares are approximate.", "A shell's centre is the mean energy of the middle 80% of its filled states, over all its element's atoms, and its marks are the means around their 10% and 90% points. Its count includes its share of the bonds, so a formally empty shell has one too.", "What a shell has below the lowest energy that is counted, as in the 2s bands of N, O and F, is left out, so its count can be short.", "Energies are from the valence-band top, and states are counted down to −12 eV, or −17 for Rb 4p. A shell may have gaps between its marks, so its centre is a mean and needn't be a level. Weight in a distant band can pull a mark far out, and the centre too.", "The shares of the highest filled and the lowest empty state are means over any states that are degenerate with them. Those within 0.3 eV can differ, since a flatter band nearby can outweigh that state.", "The rest of the states lies in shells that aren't named, such as most elements' outer s, or in no orbital, as between the atoms. Most metals' empty p shells aren't projected on, so their neighbours' counts and shares take in part of that weight.", "These states are calculated without spin–orbit coupling, which would split Rb 4p and W 5d.", "The remaining notes are on the crystal's structure and ground state.", "In a wide-gap oxide of Ti, V, Nb, Ta, Mo or W, the gap in r²SCAN is typically 0 to 15% below the measured edge of absorption, by our tests."], "values": {"filled_shells": {"Rb 4p": {"electrons_per_atom": 6.0, "centre_eV": -9.26, "lower_mark_eV": -9.4, "upper_mark_eV": -9.0}, "W 5d": {"electrons_per_atom": 3.2, "centre_eV": -3.79, "lower_mark_eV": -4.1, "upper_mark_eV": -3.5}, "O 2p": {"electrons_per_atom": 5.0, "centre_eV": -1.88, "lower_mark_eV": -3.9, "upper_mark_eV": -0.3}}, "shares_within_0.3_eV_of_the_valence_band_top_percent": {"O 2p": 97, "W 5d": 1, "the rest": 2}, "shares_within_0.3_eV_of_the_conduction_band_bottom_percent": {"W 5d": 58, "O 2p": 29, "the rest": 13}, "shares_of_the_highest_filled_state_percent": {"O 2p": 98, "W 5d": 1, "the rest": 2}, "shares_of_the_lowest_empty_state_percent": {"W 5d": 62, "O 2p": 26, "the rest": 12}}, "structure": {"cell": {"a": 8.979, "b": 7.68, "c": 9.01, "beta": 104.16}, "sites": [["Rb", "4g", 0, 0.2508, 0], ["Na", "4i", 0.1894, 0, 0.7675], ["Na", "8j", 0.0975, 0.2536, 0.3894], ["W", "4i", 0.3104, 0, 0.2458], ["O", "4i", 0.102, 0, 0.2608], ["O", "4i", 0.2569, 0, 0.0383], ["O", "4i", 0.4753, 0, 0.7455], ["O", "8j", 0.1649, 0.2825, 0.6587]], "relaxed_in": "r²SCAN", "starting_structure": "a guess, made by putting other elements into another crystal's structure, and relaxing or resizing it with learned potentials"}, "ground_state": {"method": "r²SCAN", "program": "our DFT code", "energy_above_hull_meV_per_atom": 0, "magnetic_order": "none"}, "notes_on_the_results": {"notes": ["The highest energy at which Rb 4p holds most of the states is −8.87 eV, and the next band begins 4.65 eV above that."]}, "run_times": {"this_property": ["Our DFT code, r²SCAN single point with density of states (20 atoms, 75 k-points, 700-point k-mesh for the density of states): 27 s on 16 vCPUs (AMD EPYC)."]}}